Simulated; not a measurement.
{"series": "Local modes of Zr_Al–H_i in wurtzite AlN, by charge", "what_changes": "the charge", "about": "These values are gathered from the members' own records, and the series may have further members that aren't given here. A pair of members is compared in the methods that have both. The methods disagree on it if two put it in opposite orders, each by more than any stated margin, and it's otherwise too close to tell if one is within that margin. Signs are counted likewise. A percentage is null where the mean size is within the margin. Agreement between methods doesn't show that they're right.", "quantities": [{"quantity": "the harmonic wavenumber of the highest local vibrational mode of the defect's light atoms and their neighbours, in cm⁻¹", "methods_and_checks": ["Plane-wave PAW DFT in VASP, by finite displacements, in cells of 64 to 224 sites. Each method relaxes the defect itself, on one fixed lattice. A mode counts as local only outside the host's phonon bands, so a defect with none may still vibrate faster than one whose mode lies in a gap between them. Another method's value is for the mode that is highest in r²SCAN, though it may not be that method's own highest. It's r²SCAN's value times their ratio, which may be from a smaller cell or fewer k-points. A small v is a vacancy. For modes of H, r²SCAN passed a check against 43 measured lines, mostly stretches, in Si, Ge, III–V and II–VI compounds and oxides. Taking the anharmonic fundamental where one is given, it was 3.3% off on average and 12% at worst, and its changes between defects in one host were 15% off, with the right sign in all 61 that were over 3%. Ten of those stretches have only a harmonic value, which was 5% too high on average. With the same anharmonic shifts, HSE06 was about 4% off (mostly too high), PBEsol 6% (mostly too low) and RPBE 3%."], "members": [{"member": "-1", "note": "In r²SCAN it lies 109% above the host's phonon bands. The light atom with the largest share is H (99%), which is nearest to Al at 1.77 Å and Al at 1.77 Å.", "r²SCAN": 1877.0, "HSE06": 1877.0, "PBEsol": 1820.0, "RPBE": 1828.0}, {"member": "0", "note": "In r²SCAN it lies 107% above the host's phonon bands. The light atom with the largest share is H (98%), which is nearest to Al at 1.81 Å and Al at 1.81 Å.", "r²SCAN": 1859.0, "HSE06": 1857.0, "PBEsol": 1791.0, "RPBE": 1804.0}], "agreement": {"margin": 10.0, "all methods": {"on_each_member's_sign": {"agree": 2, "disagree": 0}, "on_each_pair's_order": {"agree": 1, "disagree": 0}}, "HSE06 against r²SCAN": {"on_each_member's_sign": {"agree": 2, "disagree": 0}, "on_each_pair's_order": {"agree": 1, "disagree": 0}, "mean_difference": -1.0, "mean_absolute_difference_as_percent_of_the_mean_size": 0.1, "mean_absolute_difference_in_changes_between_members_as_percent_of_their_mean_size": 11.1}, "PBEsol against r²SCAN": {"on_each_member's_sign": {"agree": 2, "disagree": 0}, "on_each_pair's_order": {"agree": 1, "disagree": 0}, "mean_difference": -62.5, "mean_absolute_difference_as_percent_of_the_mean_size": 3.3, "mean_absolute_difference_in_changes_between_members_as_percent_of_their_mean_size": 61.1}, "RPBE against r²SCAN": {"on_each_member's_sign": {"agree": 2, "disagree": 0}, "on_each_pair's_order": {"agree": 1, "disagree": 0}, "mean_difference": -52.0, "mean_absolute_difference_as_percent_of_the_mean_size": 2.8, "mean_absolute_difference_in_changes_between_members_as_percent_of_their_mean_size": 33.3}}}]}